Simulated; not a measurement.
{"material": "Pm-3m RuAl(110) on Fddd Sc₂S₃(001)", "family": "metals on semiconductors and insulators", "design": {"substrate": "Sc2S3", "film": "RuAl", "fit": 1}, "method": "One abrupt interface between two stoichiometric slabs in vacuum, at 0 K, with the film strained to the substrate. Indices are on the axes of each space group's standard setting. Each crystal was relaxed beforehand in r²SCAN+rVV10 in VASP. The learned potential PET-MAD ranked its faces and endings, and with D3 chose the arrangement, and but for magnetic metals and some other magnets set the film's thinning and inner displacements and each slab's far face, which DFT holds as they are. r²SCAN+rVV10 in our DFT code (PAW, 480 eV, dipole correction) relaxed up to 6 Å on each side of the interface, and the same atoms of each slab alone, for up to three pairs of endings. The values are those of the pair with the highest work of separation less the cost of its two cuts, which is the potential's less what the bare slabs gain in DFT. Band edges are those of the unstrained bulk crystals in HSE06, plus any spin–orbit shift from r²SCAN in VASP, lined up by the atoms' potentials in each slab's middle, and followed to the interface along any field there.", "check_against_measurements": {"summary": "The barriers were compared with published measurements on 249 pairs, whatever face was measured and with a pair's two barriers related by its measured gap, and were 0.45 eV off for electrons and 0.53 for holes (root mean square), with the largest misses on wide gaps. Their differences between two substrates under one metal beat predicting none, though for electrons only narrowly without the gaps of over 5 eV, but those between two metals on one substrate didn't: they were 0.44 eV off against 0.38, though 70% of those measured at 0.2 eV or more had the right sign. The works were compared with those of 62 pairs, mostly from liquid drops on ceramics or glass and then raised by 28% (the median by which the solid metals' calculated surface energies exceed their liquids' measured surface tensions), and were 0.76 J/m² too high on average, most of all on nitrides, SiC and diamond, and their differences were worse than predicting none (1.04 against 0.54 J/m²). The dipole is unchecked. Where two metals' barriers were calculated to differ by 0.65 eV or more, the measured difference was typically a third of that, so a ranking of metals is the calculation's, and may not hold in real contacts. The 25 electron barriers that were calculated at 0.6 eV or less, with 1.5 eV or more for holes, were 0.5 eV too low on average. About a fifth of the library was added after this comparison: most of its magnets, ordered alloys and semimetals, every crystal of over 24 atoms, and those with Pr, Nd or a noble gas. Eleven electron barriers with those metals, seven of them Cr's, were then 0.77 eV off, or 0.43 without Cr on BN, which was 2.2 eV too low. Three more were stopped unfinished.", "properties": {"electron barrier": {"bar": "missed, with an error in a change of substrate of 0.63 eV, against a bar of 0.40 and 1.31 for predicting no change", "least_change_taken_as_resolved": "0.65 eV"}, "hole barrier": {"bar": "missed, with an error in a change of substrate of 0.80 eV, against a bar of 0.40 and 1.71 for predicting no change", "least_change_taken_as_resolved": "0.8 eV"}}, "failed": {"a barrier's change between two metals on one substrate": "an error of 0.44 eV, against a bar of 0.40 and 0.38 for predicting no change", "work of separation": "an error in a change of 1.04 J/m², against a bar of 0.45 and 0.54 for predicting no change"}}, "known_limit": "Against measurements of liquid metals on crystals with a gap, this method's works of separation did worse than predicting no change. They are those of ideal, clean faces, and can be many times the measured ones, above all on diamond, SiC and nitrides. Our DFT code often warns that a k-mesh, which is shifted off Γ, lacks the crystal's symmetry. For 107 bulk crystals with that warning, the HSE06 gaps were within 0.1 eV of VASP's. Its effect on the slabs is untested.", "warnings": ["Nothing tests whether the two crystals would react, or whether this interface could be grown. Other faces, endings or oxygen contents can give very different values."], "caution": "Some of these results are doubtful; see the notes after them.", "substrate": {"formula": "Sc2S3", "space_group": "Fddd", "lattice_lengths_A": [7.385, 10.382, 22.053], "face": "(001)", "cells_in_the_ending": 1, "outer_planes_before_relaxing": "ScS₂, Sc₂S₂ at 1.8 Å", "hse06_gap_eV": 1.93, "r2scan_rvv10_gap_without_spin_orbit_coupling_eV": 1.31, "spin_orbit_coupling_included": false, "bare_ionisation_energy_eV": 6.01, "bare_electron_affinity_eV": 4.08}, "film": {"formula": "RuAl", "space_group": "Pm-3m", "lattice_lengths_A": [2.979, 2.979, 2.979], "face": "(110)", "cells_in_the_ending": 1, "outer_planes_before_relaxing": "RuAl, RuAl at 2.1 Å", "note": "The lattice lengths are the unstrained crystal's, and the bare levels the strained film's.", "bare_work_function_eV": 4.81}, "fit": "6 cells of RuAl(110) on 2 of Sc₂S₃(001), with [1-12] along [100], in 76.7 Å² and 152 atoms; the film is strained by +1.2% and +0.6% in the plane and −0.5% along its normal", "values": {"electron_barrier_eV": 0.21, "hole_barrier_eV": 1.72, "work_of_separation_J_per_m2": 1.73, "shortest_distance_across_A": 2.42, "interface_dipole_eV": 0.52}, "standard_errors": {"electron_barrier_eV": 0.2, "hole_barrier_eV": 0.2, "interface_dipole_eV": 0.2}, "definitions": {"electron_barrier_eV": "The substrate's conduction edge less the Fermi level.", "hole_barrier_eV": "The Fermi level less the substrate's valence edge.", "work_of_separation_J_per_m2": "The energy to part the interface into two relaxed slabs, with the film still strained.", "shortest_distance_across_A": "The shortest distance between an atom of the substrate and one of the film.", "interface_dipole_eV": "How far joining raises the film's levels against the substrate's, from where a common vacuum level puts them.", "standard_errors": "Rough allowances for tied endings, a field in a slab, charge in r²SCAN's bands or a semimetal's gap on the k-mesh. They aren't statistical, and leave out the method's own error."}, "search": ["the learned potential PET-MAD, with D3's dispersion, relaxed 32 placings, and has a work of separation of 1.91 J/m² for this one", "Sc₂S₃ ends, before relaxing and in one cell of its face, in ScS₂, Sc₂S₂ at 1.8 Å", "RuAl ends, before relaxing and in one cell of its face, in RuAl, RuAl at 2.1 Å"], "other_endings": [], "bonding": "shortest distance across 2.42 Å (Al–S, the film's atom first); contacts within 1.17 times their covalent radii and 0.7 Å of both atoms' shortest: Al–S 5.2 per nm² at 2.42–2.51 Å, Ru–S 10.4 per nm² at 2.44–2.50 Å, Ru–Sc 2.6 per nm² at 2.51 Å, Al–Sc 5.2 per nm² at 2.90–3.06 Å", "structure": {"cell_A": [[-4.281, 6.018, 0.0], [-8.46, -6.018, 0.0], [0.0, 0.0, 46.08]], "symbols": "Sc S S Sc S S Sc S S Sc Sc S S Sc S S Sc S S Sc Sc S S Sc S S Sc S S Sc Sc S S Sc S S Sc S S Sc Sc S S Sc S S Sc S S Sc Sc S S Sc S S Sc S S Sc Sc S S Sc S S Sc S S Sc Sc S S Sc S S Sc S S Sc Ru Al Ru Al Ru Al Ru Al Ru Al Ru Al Ru Al Ru Al Ru Al Ru Al Ru Al Ru Al Ru Al Ru Al Ru Al Ru Al Ru Al Ru Al Ru Al Ru Al Ru Al Ru Al Ru Al Ru Al Ru Al Ru Al Ru Al Ru Al Ru Al Ru Al Ru Al Ru Al Ru Al Ru Al Ru Al Ru Al", "substrate_atoms": 80, "positions_from_the_learned_potential_A": [[-10.6, -3.0, 7.03], [-8.63, -1.59, 6.76], [-4.11, 1.59, 6.77], [-7.42, -3.01, 8.5], [-1.09, 1.5, 8.63], [-11.66, -1.5, 8.63], [-9.56, 0.0, 8.54], [-4.24, 1.57, 10.37], [-8.5, -1.57, 10.37], [-2.14, 3.01, 10.48], [-7.42, -3.01, 12.25], [-3.21, 4.45, 12.3], [-9.53, -4.45, 12.3], [-0.0, 0.0, 14.04], [-8.45, -1.55, 14.09], [-4.29, 1.55, 14.09], [-2.14, 3.01, 14.14], [-9.47, -4.54, 15.88], [-3.27, 4.54, 15.88], [-7.42, -3.01, 15.94], [-0.0, 0.0, 17.76], [-4.32, 1.53, 17.82], [-8.42, -1.53, 17.82], [-3.19, 0.0, 19.55], [-3.24, 4.56, 19.6], [-1.04, 1.46, 19.6], [-5.33, 3.01, 19.66], [-8.49, -1.44, 21.39], [-4.26, 1.44, 21.39], [-4.28, 6.02, 21.45], [-3.19, -0.0, 23.21], [-1.08, 1.45, 23.34], [-11.66, -1.45, 23.34], [-10.6, -3.01, 25.08], [-4.23, 1.51, 25.08], [-8.51, -1.52, 25.07], [-12.74, -0.0, 25.09], [-3.36, 4.38, 26.98], [-9.38, -4.39, 26.98], [-9.73, -0.08, 26.69], [-4.23, -3.0, 7.03], [-2.26, -1.59, 6.76], [-10.48, 1.59, 6.77], [-5.33, 3.01, 8.5], [-7.46, 1.5, 8.63], [-5.29, -1.5, 8.63], [-3.19, 0.0, 8.54], [-6.33, -4.45, 10.37], [-6.41, 4.45, 10.37], [-4.23, -3.01, 10.48], [-5.33, 3.01, 12.25], [-5.3, -1.57, 12.3], [-7.44, 1.57, 12.3], [-6.37, 0.0, 14.04], [-6.36, 4.47, 14.09], [-6.38, -4.47, 14.09], [-8.51, 3.01, 14.14], [-7.38, 1.48, 15.88], [-5.36, -1.48, 15.88], [-5.33, 3.01, 15.94], [-6.37, 0.0, 17.76], [-6.41, -4.49, 17.82], [-6.33, 4.49, 17.82], [-9.56, 0.0, 19.55], [-5.33, -1.46, 19.6], [-7.41, 1.46, 19.6], [-7.42, -3.01, 19.66], [-2.12, -1.44, 21.39], [-10.63, 1.44, 21.39], [-6.37, 0.0, 21.45], [-9.55, 0.0, 23.21], [-7.43, 1.44, 23.39], [-5.31, -1.44, 23.39], [-4.23, -3.01, 25.06], [-6.35, -4.51, 25.03], [-6.39, 4.5, 25.02], [-6.37, -0.0, 25.22], [-5.12, -1.41, 27.03], [-7.61, 1.4, 27.03], [-3.01, 0.07, 26.69], [-9.9, -1.0, 39.32], [-3.56, 3.51, 39.28], [-2.14, 3.01, 37.23], [-11.32, -0.5, 37.26], [-9.9, -1.0, 35.17], [-3.56, 3.51, 35.16], [-2.14, 3.01, 33.07], [-11.31, -0.5, 33.1], [-9.9, -1.02, 31.01], [-3.55, 3.51, 30.95], [-10.6, -3.01, 28.57], [-11.3, -0.41, 29.09], [-5.67, 2.0, 39.32], [-7.79, 0.5, 39.28], [-6.37, -0.0, 37.23], [-7.09, 2.51, 37.26], [-5.67, 2.01, 35.17], [-7.79, 0.5, 35.16], [-6.37, 0.0, 33.08], [-7.09, 2.51, 33.09], [-5.69, 2.02, 30.99], [-7.75, 0.48, 30.99], [-6.37, -0.01, 28.61], [-7.02, 2.66, 29.0], [-4.28, 6.02, 39.32], [-6.4, 4.51, 39.28], [-4.98, 4.01, 37.23], [-1.42, 0.5, 37.26], [-8.46, -6.02, 35.17], [-2.12, -1.5, 35.16], [-4.97, 4.01, 33.08], [-1.43, 0.51, 33.1], [-4.28, 6.02, 31.04], [-2.11, -1.5, 31.0], [-4.88, 4.02, 28.83], [-1.44, 0.41, 29.09], [-8.51, 3.01, 39.32], [-10.63, 1.5, 39.28], [-9.21, 1.0, 37.23], [-5.65, -2.51, 37.26], [-4.23, -3.01, 35.17], [-6.35, -4.51, 35.16], [-9.2, 1.0, 33.08], [-5.65, -2.51, 33.09], [-8.51, 3.01, 31.01], [-10.63, 1.5, 31.0], [-9.12, 0.94, 28.92], [-5.72, -2.67, 29.0], [-2.84, 1.0, 39.32], [-4.95, -0.5, 39.28], [-3.53, -1.0, 37.23], [-4.26, 1.5, 37.26], [-2.84, 1.01, 35.17], [-4.95, -0.5, 35.16], [-3.54, -1.0, 33.08], [-4.26, 1.51, 33.09], [-2.84, 1.02, 31.01], [-4.99, -0.48, 30.99], [-3.62, -0.94, 28.92], [-4.27, 1.54, 29.02], [-7.07, -2.01, 39.32], [-9.18, -3.51, 39.28], [-7.76, -4.01, 37.23], [-8.49, -1.51, 37.26], [-7.07, -2.0, 35.17], [-9.18, -3.51, 35.16], [-7.77, -4.01, 33.08], [-8.48, -1.51, 33.09], [-7.05, -2.03, 30.99], [-9.2, -3.51, 30.95], [-7.86, -4.03, 28.83], [-8.47, -1.55, 29.03]], "relaxed_positions_A": [[-10.6, -3.0, 7.03], [-8.63, -1.59, 6.76], [-4.11, 1.59, 6.77], [-7.42, -3.01, 8.5], [-1.09, 1.5, 8.63], [-11.66, -1.5, 8.63], [-9.56, 0.0, 8.54], [-4.24, 1.57, 10.37], [-8.5, -1.57, 10.37], [-2.14, 3.01, 10.48], [-7.42, -3.01, 12.25], [-3.21, 4.45, 12.3], [-9.53, -4.45, 12.3], [0.0, 0.0, 14.04], [-8.45, -1.55, 14.09], [-4.29, 1.55, 14.09], [-2.14, 3.01, 14.14], [-9.47, -4.54, 15.88], [-3.27, 4.54, 15.88], [-7.42, -3.01, 15.94], [0.0, 0.0, 17.76], [-4.32, 1.53, 17.82], [-8.42, -1.53, 17.82], [-3.19, 0.0, 19.55], [-3.24, 4.56, 19.6], [-1.04, 1.46, 19.6], [-5.33, 3.01, 19.66], [-8.49, -1.44, 21.39], [-4.26, 1.44, 21.39], [-4.28, 6.02, 21.45], [-3.2, -0.0, 23.23], [-1.1, 1.46, 23.32], [-11.65, -1.46, 23.32], [-10.6, -3.01, 25.12], [-4.23, 1.5, 25.08], [-8.52, -1.51, 25.08], [-12.74, -0.0, 25.07], [-3.38, 4.41, 26.96], [-9.37, -4.42, 26.96], [-9.74, -0.04, 26.69], [-4.23, -3.0, 7.03], [-2.26, -1.59, 6.76], [-10.48, 1.59, 6.77], [-5.33, 3.01, 8.5], [-7.46, 1.5, 8.63], [-5.29, -1.5, 8.63], [-3.19, 0.0, 8.54], [-6.33, -4.45, 10.37], [-6.41, 4.45, 10.37], [-4.23, -3.01, 10.48], [-5.33, 3.01, 12.25], [-5.3, -1.57, 12.3], [-7.44, 1.57, 12.3], [-6.37, 0.0, 14.04], [-6.36, 4.47, 14.09], [-6.38, -4.47, 14.09], [-8.51, 3.01, 14.14], [-7.38, 1.48, 15.88], [-5.36, -1.48, 15.88], [-5.33, 3.01, 15.94], [-6.37, 0.0, 17.76], [-6.41, -4.49, 17.82], [-6.33, 4.49, 17.82], [-9.56, 0.0, 19.55], [-5.33, -1.46, 19.6], [-7.41, 1.46, 19.6], [-7.42, -3.01, 19.66], [-2.12, -1.44, 21.39], [-10.63, 1.44, 21.39], [-6.37, 0.0, 21.45], [-9.55, -0.0, 23.23], [-7.43, 1.43, 23.38], [-5.32, -1.43, 23.38], [-4.23, -3.01, 25.07], [-6.36, -4.49, 24.98], [-6.39, 4.48, 24.98], [-6.37, -0.0, 25.24], [-5.12, -1.44, 27.02], [-7.63, 1.43, 27.02], [-3.0, 0.04, 26.69], [-9.91, -1.01, 39.35], [-3.56, 3.5, 39.31], [-2.14, 3.0, 37.26], [-11.33, -0.51, 37.29], [-9.91, -1.01, 35.2], [-3.56, 3.51, 35.19], [-2.14, 3.01, 33.08], [-11.31, -0.5, 33.13], [-9.9, -1.02, 31.02], [-3.55, 3.51, 30.95], [-10.6, -3.01, 28.57], [-11.31, -0.41, 29.11], [-5.68, 2.0, 39.35], [-7.79, 0.5, 39.31], [-6.37, -0.01, 37.26], [-7.1, 2.5, 37.29], [-5.68, 2.0, 35.2], [-7.79, 0.5, 35.19], [-6.37, -0.0, 33.1], [-7.08, 2.51, 33.12], [-5.69, 2.02, 31.01], [-7.74, 0.47, 31.0], [-6.37, -0.0, 28.62], [-7.03, 2.66, 29.02], [-4.28, 6.01, 39.35], [-6.4, 4.51, 39.31], [-4.98, 4.01, 37.26], [-1.42, 0.5, 37.29], [-8.46, -6.02, 35.2], [-2.12, -1.51, 35.19], [-4.96, 4.01, 33.09], [-1.44, 0.49, 33.13], [-4.28, 6.01, 31.07], [-2.11, -1.51, 31.01], [-4.9, 4.02, 28.83], [-1.44, 0.41, 29.11], [-8.51, 3.0, 39.35], [-10.63, 1.5, 39.31], [-9.21, 1.0, 37.26], [-5.65, -2.51, 37.29], [-4.23, -3.01, 35.2], [-6.35, -4.52, 35.19], [-9.2, 1.0, 33.08], [-5.67, -2.52, 33.12], [-8.51, 3.01, 31.02], [-10.64, 1.5, 31.01], [-9.13, 0.92, 28.92], [-5.72, -2.67, 29.02], [-2.84, 1.0, 39.35], [-4.96, -0.51, 39.31], [-3.54, -1.01, 37.26], [-4.26, 1.5, 37.29], [-2.84, 1.0, 35.2], [-4.96, -0.5, 35.19], [-3.55, -1.01, 33.08], [-4.27, 1.5, 33.11], [-2.85, 1.01, 31.02], [-5.01, -0.48, 31.0], [-3.62, -0.93, 28.92], [-4.27, 1.55, 29.03], [-7.07, -2.01, 39.35], [-9.19, -3.52, 39.31], [-7.77, -4.02, 37.26], [-8.49, -1.51, 37.29], [-7.07, -2.01, 35.2], [-9.19, -3.51, 35.19], [-7.79, -4.01, 33.09], [-8.48, -1.51, 33.11], [-7.06, -2.03, 31.01], [-9.2, -3.51, 30.95], [-7.85, -4.03, 28.83], [-8.47, -1.55, 29.03]], "largest_force_eV_per_A": 0.016}, "notes_on_the_results": {"warnings": ["The Fermi level has reached r²SCAN's own conduction band, whose carriers hold it back, so the barriers are less sure. The edges are read just behind the relaxed atoms."]}, "run_times": ["structure search with the learned potential PET-MAD and D3 (152 atoms): 212 s on 16 vCPUs (AMD EPYC).", "r²SCAN+rVV10 potentials and edges of a bulk crystal in our DFT code (20 atoms): 6 s on 16 vCPUs (AMD EPYC).", "HSE06 band edges of a bulk crystal in our DFT code (20 atoms): 10 s on 60 vCPUs (AMD EPYC).", "r²SCAN+rVV10 relaxation of a slab in our DFT code, 3 runs (72 to 152 atoms): 18 to 202 s each on 16 vCPUs (AMD EPYC, Intel Xeon).", "r²SCAN+rVV10 single point of a slab in our DFT code, 3 runs (72 to 152 atoms): 58 to 298 s each on 16 vCPUs (AMD EPYC, Intel Xeon)."]}